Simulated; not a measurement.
{"formula": "KReF8", "space_group": "P4/nmm", "property": "effective masses", "method": {"name": "r²SCAN without spin–orbit coupling or phonons, as the bare bands' conductivity masses, averaged over each edge's carriers at 300 K", "program": "The DFT code and BoltzTraP2 26.3.1"}, "notes": ["A carrier's mass is the harmonic mean over directions.", "The distance to the next band is the least at one k-point, among the states within 0.1 eV of the edge.", "A density-of-states mass gives the effective density of states at 300 K, and can lie under the conductivity mass where a band isn't parabolic.", "Values are capped at 50 mₑ. A heavier mass is only rough, and the interpolation's noise can make it far too light.", "The remaining notes are on the crystal's structure and ground state.", "The gap of a halide in r²SCAN is typically 25 to 35% too narrow, by our tests."], "caution": "Some of these results are doubtful; see the notes after them.", "structure": {"origin_choice": 2, "cell": {"a": 7.324, "c": 4.949}, "sites": [["K", "2a", 0.75, 0.25, 0], ["Re", "2c", 0.25, 0.25, 0.3951], ["F", "8i", 0.25, 0.0314, 0.598], ["F", "8j", 0.0965, 0.0965, 0.1834]], "relaxed_in": "r²SCAN", "starting_structure": "a guess, made by putting other elements into another crystal's structure, and relaxing or resizing it with learned potentials"}, "values": {"electron_mass_mₑ": 12, "electron_masses_by_direction_mₑ": {"in the ab plane": "over 50", "along c": 4.1}, "electron_density_of_states_mass_mₑ": 19, "effective_density_of_conduction_states_at_300_K_per_cm3": 2.1e+21, "conduction_bottom_at": "Γ", "distance_to_the_next_conduction_band_eV": 0.0, "hole_mass_mₑ": 17, "hole_masses_by_direction_mₑ": {"in the ab plane": 12, "along c": "over 50"}, "hole_density_of_states_mass_mₑ": 14, "effective_density_of_valence_states_at_300_K_per_cm3": 1.4e+21, "valence_top_at": "Z", "distance_to_the_next_valence_band_eV": 0.0}, "ground_state": {"method": "r²SCAN", "program": "dft", "energy_above_hull_meV_per_atom": 0, "magnetic_order": "none"}, "notes_on_the_results": {"notes": ["Electrons, whose edge lies at Γ: 180 mₑ in the ab plane and 4.12 along c, with a harmonic mean of 11.8. Their density-of-states mass, with all bands and valleys, is 19.3 mₑ. Two bands meet at the edge, to within 5 meV.", "Holes, whose edge lies at Z: 12.4 mₑ in the ab plane and 74 along c, with a harmonic mean of 17.2. Their density-of-states mass, with all bands and valleys, is 14.4 mₑ. At the edge's own wavevector, the next band lies 0.17 eV lower. Among the states within 0.1 eV of the edge, that vertical distance falls to zero."], "on_the_method": {"known_error": "We have no test on bands as narrow as its electrons' and holes', whose masses depend strongly on the functional, and whose real carriers often hop as small polarons."}}, "run_times": {"this_property": ["r²SCAN single point with band energies, 3 runs (20 atoms, 48 k-points): from 8 s (bands at 2 k-points) to 21 s (bands at 33 k-points) on 4 vCPUs, summing to 38 s.", "r²SCAN single point with band energies, 3 runs (20 atoms, 48 k-points): from 10 s (bands at 123 k-points) to 20 s (bands at 320 k-points) on 16 vCPUs, summing to 48 s.", "BoltzTraP2, band interpolation and Boltzmann transport (20 atoms, 8 bands, 126 irreducible k-points): 4 s on 4 vCPUs (Intel Xeon).", "Together these used 16 vCPU-minutes."]}}